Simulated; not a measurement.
{"formula": "Mn3Rh2Pt", "space_group": "P-3m1", "property": "magnetocrystalline anisotropy and orbital moments", "method": {"name": "r²SCAN with spin–orbit coupling, in the projected form, by second variation, summed by tetrahedra", "program": "dft", "known_error": "On 20 ferromagnetic metals in our tests, given their measured structures and orders, it had the measured easy direction for 16 and the anisotropy constant within a factor of two for 10, but another order can reverse its sign. r²SCAN has no unique form for spins that can tilt. On 60 random magnets with small cells, in the DFT code but with smearing, older PAW data and coarser k-meshes, the spin–orbit part in its multicollinear form, which we trust less, differed from the projected form's by a median of 21%, and had the other sign for 6. In the projected form, second variation came within 10% of self-consistent runs for 56 of the 58 of those that had both."}, "notes": ["These values belong to the calculated collinear order, which may well not be the real one, and another order would have others.", "With so heavy an element, second variation can be a third off a self-consistent result.", "The anisotropy is for 0 K, and includes the dipolar energy. We haven't tested the orbital moments against measurements.", "The remaining notes are on the crystal's structure and ground state.", "The magnetic orders were compared without spin–orbit coupling, which is strong on Rh, and can change which is lowest.", "r²SCAN can give a metal moments that are too large, or that the real one lacks, and can choose the wrong order.", "r²SCAN's large moments on Mn made several metals' volumes over 5% too large in our tests."], "caution": "The crystal's structure or ground state is in some doubt; see the notes after the results.", "structure": {"cell": {"a": 4.327, "c": 10.61}, "sites": [["Mn", "2c", 0, 0, 0.2471], ["Mn", "2d", "1/3", "2/3", 0.081], ["Mn", "2d", "1/3", "2/3", 0.5831], ["Rh", "1a", 0, 0, 0], ["Rh", "1b", 0, 0, 0.5], ["Rh", "2d", "1/3", "2/3", 0.8342], ["Pt", "2d", "1/3", "2/3", 0.3318]], "relaxed_in": "r²SCAN", "starting_structure": "a guess, made by putting other elements into another crystal's structure, and relaxing or resizing it with learned potentials"}, "values": {"anisotropy_constant_MJ_per_m3": -2.09, "anisotropy_energy_meV_per_magnetic_atom": -0.37, "easy_plane_at_right_angles_to": "c", "direction_is_clear_of_the_k_point_error": true, "orbital_moments_μB": {"spins along c": {"Mn1": 0.022, "Mn2": 0.016, "Mn3": 0.021, "Rh2": 0.023, "Rh3": 0.014, "Pt": 0.086}, "spins along a": {"Mn1": 0.021, "Mn2": 0.019, "Mn3": 0.023, "Rh2": 0.027, "Rh3": 0.022, "Pt": 0.08}}}, "ground_state": {"method": "r²SCAN", "program": "dft", "energy_above_hull_meV_per_atom": 9, "magnetic_order": "antiferromagnetic", "kind_of_order_is_decided_in_this_method": false}, "notes_on_the_results": {"notes": ["In the calculated order, spins are opposed in all of the Mn2–Mn2 pairs at 3.03 Å and in none of the Mn1–Mn2 pairs at 3.06 Å. An element's sites are numbered as they come in the structure. The real crystal's pattern can be another.", "Spin–orbit coupling is added to the collinear state by second variation. In r²SCAN the spin moments within atomic spheres are Mn1 ±3.95, Mn2 ±3.94, Mn3 ±3.98, Rh2 ±0.84, Rh3 ±0.60, Pt ±0.47 μB. The magnetic atoms are taken to be those of Mn1, Mn2 and Mn3.", "The spins lie in the plane at right angles to c. Along c they cost 0.374 meV per magnetic atom more, so K = −2.09 MJ/m³, to within about 0.04 from the k-points and how they are summed.", "In meV per magnetic atom, the energy along a less that along c is made of −0.166 from spin–orbit coupling in second variation with smearing, −0.001 from removing the smearing and −0.207 from the dipolar fields between the atoms (without a sample's shape). Half the change in each element's spin–orbit energy is Mn +0.026, Rh +0.151, Pt −0.329. That splits what two elements cause together equally between them, and would add up to the first part if second order were exact.", "Orbital moments are means over a site's atoms, projected on orthogonalised (Löwdin) atomic orbitals, in second variation, and positive where parallel to the atom's spin.", "The dipolar part is summed over the spin density of the run without spin–orbit coupling. It leaves out each atom's field on itself, taking an atom to be all the points that lie nearest to it. With touching spheres as the atoms, it would be −0.208 meV per magnetic atom, in place of −0.207.", "In its projected form, r²SCAN sees the spin density only along the direction that is being tested, so a tilt of the spins away from that direction has no exchange field.", "The finest k-mesh has 1,152 points. The directions' energies are summed on it by tetrahedra, which have no smearing but converge more slowly with the k-mesh. The density, the spin and orbital moments and the elements' shares have a Gaussian smearing of 0.1 eV. The PAW data and the cutoff, of 627 eV, are the defaults of the DFT code.", "The remaining notes are on the crystal's structure and ground state.", "The magnetic order is undecided, since the lowest states are too close to rank with confidence."]}, "run_times": {"this_property": ["r²SCAN single point (24 atoms, 144 k-points, spin-polarised): 64 s on 8 vCPUs (Intel Xeon).", "NumPy and SciPy, dipolar sum over the spin density: 17 s on 8 vCPUs (Intel Xeon).", "r²SCAN single point with force-theorem magnetic anisotropy, continued from the converged state (24 atoms, 144 k-points, 1,152-point k-mesh for the non-self-consistent bands, spin-polarised): 21 min on 8 vCPUs (Intel Xeon).", "Together these used 3.0 vCPU-hours."]}}